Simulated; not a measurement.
{"subject": "Segregation of Re to the Σ5 (210)[001] symmetric tilt boundary of Cu (fcc)", "series": ["Guests at the Σ5 (210)[001] symmetric tilt boundary of Cu (fcc), in which the guest changes", "Re at the grain boundaries of Cu (fcc), in which the boundary changes", "Re at the Σ5 (210)[001] symmetric tilt boundary of fcc metals, in which the host changes"], "method": "Plane-wave PAW r²SCAN, at a cutoff of 450 eV, with no spin–orbit coupling, zero-point energy or entropy. The periodic cell has 180 sites and one guest for every 0.86 nm² of the boundary, 8.8 Å from its images. Its size is fixed, and its second boundary, whose atoms are held, is 12.3 Å away. The learned potential PET-MAD proposed forms at the boundary from 20 starts. r²SCAN relaxed 6 of those forms, mostly the likeliest to be lowest. The perfect crystal, in a cell of 108 sites, was searched likewise. The starts had the guest both on sites and in holes, and an atom that it replaces goes to the perfect crystal. A guest beside a vacancy wasn't tried, and a large one may lie lower there. Relaxations ran to 0.015 eV/Å, looser than the program's default, on 4 k-points with a Gaussian smearing of 0.25 eV. Each energy is a single point on 27 k-points, at a smearing of 0.15 eV, with a search for lower electronic states, extrapolated to no smearing. In those the program solves a few k-points and interpolates to the rest, which isn't its default, and the search's trials take a coarser mesh. The other cells' meshes are about as dense. The other methods are such single points on r²SCAN's lowest structures, scaled to their own volume of Cu: PBEsol (360 eV, lengths × 0.9964) and RPBE (360 eV, lengths × 1.0269). Neighbours are an element's atoms up to 1.25 times as far as its nearest. A segregation energy is a form's energy less that of the guest's lowest form in the perfect crystal, so a negative one means that the boundary binds it. Whether the guest would dissolve or precipitate isn't tested.", "known_errors": "In our tests on 14 cases in metals, twice the area moved the lowest segregation energy by 0.04 eV on average (6% of the mean size, and at most 0.20 eV), and the change in the work of separation by 0.05 eV on average (5% of the mean size, and at most 0.39 eV). Harder searches on other potentials found a form over 0.05 eV lower, in the bulk or at the boundary, in none of 40 random cases, and on the faces in 1 of 40.", "lab_check": "This sort missed its lab check, of segregation energies in metals. Differences between guests' enthalpies in one metal were off by 0.43 eV, or 139% of their measured size. The median of three of our higher-energy boundaries stood for a polycrystal. Ours is the lowest site's energy at 0 K, while a measurement is made hot, and averages over many sites.", "clean_boundary": {"method": "r²SCAN", "crystal": "fcc", "sigma": 5, "disorientation_deg": 36.87, "energy_J_m2": 0.999, "excess_volume_A": 0.35, "work_of_separation_J_m2": 2.86, "roomiest_hole_radius_A": 2.02, "roomiest_hole_radius_in_the_bulk_A": 1.79, "repeat_in_coincidence_cells": 1, "found_by": "A search of 1,082 trials on interatomic potentials, ranked by the learned PET-MAD, varied the grains' slide, the boundary's number of atoms and its repeat, at the crystal's composition. r²SCAN relaxed the lowest candidates, and this is the lowest of those that ended soundly, or the simplest that ties with it."}, "in_the_perfect_crystal": [{"form": "in place of Cu", "r²SCAN": {"site_without_the_guest": {"neighbours": "12 Cu at a mean 2.53 Å", "Voronoi_volume_A3": 11.4}, "guest_to_neighbours_A": {"Cu": [2.56, 2.56, 2.56, 2.56, 2.56, 2.56, 2.56, 2.56, 2.56, 2.56, 2.56, 2.56]}, "guest_Voronoi_volume_A3": 11.8, "largest_move_of_the_host_A": 0.03, "guest_Bader_charge_e": 0.0, "guest_Hirshfeld_moment_muB": 0.0}, "PBEsol": {"guest_Hirshfeld_moment_muB": 0.0}, "RPBE": {"guest_Hirshfeld_moment_muB": 0.0}}], "at_the_boundary": [{"form": "in place of Cu, on the plane (the roomiest site)", "such_places_per_nm2": 7.0, "r²SCAN": {"site_without_the_guest": {"neighbours": "12 Cu at a mean 2.63 Å", "Voronoi_volume_A3": 13.3}, "guest_to_neighbours_A": {"Cu": [2.61, 2.61, 2.62, 2.62, 2.64, 2.65, 2.65, 2.65, 2.66, 2.66, 2.68, 2.69]}, "guest_Voronoi_volume_A3": 13.5, "largest_move_of_the_host_A": 0.07, "guest_Bader_charge_e": 0.06, "guest_Hirshfeld_moment_muB": 0.0, "segregation_energy_eV": -0.15}, "PBEsol": {"guest_Hirshfeld_moment_muB": 0.0}, "RPBE": {"guest_Hirshfeld_moment_muB": 0.0}}, {"form": "in place of Cu, 2.6 Å from the plane", "such_places_per_nm2": 13.99, "r²SCAN": {"site_without_the_guest": {"neighbours": "12 Cu at a mean 2.53 Å", "Voronoi_volume_A3": 11.5}, "guest_to_neighbours_A": {"Cu": [2.5, 2.5, 2.55, 2.56, 2.56, 2.58, 2.58, 2.58, 2.59, 2.6, 2.6, 2.61]}, "guest_Voronoi_volume_A3": 12.0, "largest_move_of_the_host_A": 0.09, "guest_Bader_charge_e": 0.01, "guest_Hirshfeld_moment_muB": 0.0, "segregation_energy_eV": -0.08}}, {"form": "in place of Cu, 1.7 Å from the plane", "such_places_per_nm2": 13.99, "r²SCAN": {"site_without_the_guest": {"neighbours": "11 Cu at a mean 2.55 Å", "Voronoi_volume_A3": 12.5}, "guest_to_neighbours_A": {"Cu": [2.49, 2.49, 2.53, 2.6, 2.6, 2.6, 2.6, 2.61, 2.66, 2.66, 2.66]}, "guest_Voronoi_volume_A3": 13.0, "largest_move_of_the_host_A": 0.14, "guest_Bader_charge_e": 0.06, "guest_Hirshfeld_moment_muB": 0.0, "segregation_energy_eV": -0.07}}, {"form": "in place of Cu, 3.4 Å from the plane (the tightest site)", "such_places_per_nm2": 13.99, "r²SCAN": {"site_without_the_guest": {"neighbours": "12 Cu at a mean 2.53 Å", "Voronoi_volume_A3": 11.4}, "guest_to_neighbours_A": {"Cu": [2.47, 2.54, 2.54, 2.55, 2.55, 2.55, 2.56, 2.56, 2.58, 2.58, 2.61, 2.61]}, "guest_Voronoi_volume_A3": 11.8, "largest_move_of_the_host_A": 0.11, "guest_Bader_charge_e": 0.01, "guest_Hirshfeld_moment_muB": 0.0, "segregation_energy_eV": -0.04}}, {"form": "on a site of Cu, whose atom it has pushed into a hole, on the plane", "such_places_per_nm2": 7.0, "r²SCAN": {"site_without_the_guest": {"neighbours": "12 Cu at a mean 2.63 Å", "Voronoi_volume_A3": 13.3}, "guest_to_neighbours_A": {"Cu": [2.54, 2.63, 2.63, 2.63, 2.64, 2.64, 2.65, 2.69, 2.69, 2.7, 2.7, 2.71, 2.71]}, "guest_Voronoi_volume_A3": 13.1, "largest_move_of_the_host_but_for_the_pushed_atom_A": 0.45, "guest_Bader_charge_e": 0.05, "guest_Hirshfeld_moment_muB": 0.16, "segregation_energy_eV": 0.18}}, {"form": "on a site of Cu, whose atom it has pushed into a hole, 1.7 Å from the plane", "such_places_per_nm2": 13.99, "r²SCAN": {"site_without_the_guest": {"neighbours": "11 Cu at a mean 2.55 Å", "Voronoi_volume_A3": 12.5}, "guest_to_neighbours_A": {"Cu": [2.36, 2.5, 2.51, 2.51, 2.51, 2.55, 2.55, 2.58, 2.65, 2.65, 2.71, 2.72]}, "guest_Voronoi_volume_A3": 11.9, "largest_move_of_the_host_but_for_the_pushed_atom_A": 0.38, "guest_Bader_charge_e": 0.02, "guest_Hirshfeld_moment_muB": 0.0, "segregation_energy_eV": 0.38}}], "lowest_form": {"segregation_energy_eV": {"r²SCAN": -0.15, "PBEsol": -0.17, "RPBE": 0.0}, "agreement": "In r²SCAN and PBEsol the boundary binds the guest. In RPBE the value is within 0.05 eV of zero. They span 0.17 eV, or 100% of the largest."}, "cohesion": {"method": "The cell is parted at the weakest cut that was found for the clean boundary (others may be as weak) by 13 Å of vacuum, with a dipole correction, and relaxed. The change in the work of separation is the guest's energy on the faces less that in its lowest form at the boundary (Rice and Wang's measure), so a positive one strengthens it and a negative one embrittles it. This is ideal brittle parting, with no plasticity, and it matters only as far as the guest gathers there. r²SCAN relaxed 4 of the potential's forms on the faces.", "lab_check": "This sort passed its lab check, of the sign of a guest's effect on cohesion in metals. Most of those measurements are loose, and the size of the change is unchecked.", "with_the_guest_in_its_lowest_form_on_or_just_under_either_face": {"form": "in place of Cu, 2.2 Å beneath the outermost plane of a face", "r²SCAN": {"site_without_the_guest": {"neighbours": "12 Cu at a mean 2.52 Å", "Voronoi_volume_A3": 11.3}, "guest_to_neighbours_A": {"Cu": [2.44, 2.54, 2.55, 2.55, 2.56, 2.56, 2.57, 2.57, 2.58, 2.58, 2.58, 2.59]}, "guest_Voronoi_volume_A3": 11.8, "largest_move_of_the_host_A": 0.12, "guest_Bader_charge_e": 0.04, "guest_Hirshfeld_moment_muB": 0.0, "change_in_work_function_eV": -0.08, "segregation_energy_eV": -0.35}, "PBEsol": {"guest_Hirshfeld_moment_muB": 0.0}, "RPBE": {"guest_Hirshfeld_moment_muB": 0.0}, "change_in_work_of_separation_eV_per_guest": {"r²SCAN": -0.2, "PBEsol": -0.17, "RPBE": -0.3}, "at_this_coverage": {"r²SCAN": {"J_m2": -0.04, "percent_of_the_clean_work": -1.3}}, "agreement": "The methods agree on the sign. In r²SCAN, PBEsol and RPBE it lowers the work of separation of the boundary. They span 0.13 eV, or 43% of the largest."}, "with_the_guest_left_where_that_cut_finds_it": {"form": "in place of Cu, in the outermost plane of a face", "r²SCAN": {"site_without_the_guest": {"neighbours": "6 Cu at a mean 2.46 Å"}, "guest_to_neighbours_A": {"Cu": [2.52, 2.52, 2.54, 2.54, 2.54, 2.56]}, "largest_move_of_the_host_A": 0.06, "guest_Bader_charge_e": 0.07, "guest_Hirshfeld_moment_muB": 2.91, "change_in_work_function_eV": 0.01, "segregation_energy_eV": 1.21}, "PBEsol": {"guest_Hirshfeld_moment_muB": 2.12}, "RPBE": {"guest_Hirshfeld_moment_muB": 2.78}, "change_in_work_of_separation_eV_per_guest": {"r²SCAN": 1.36, "PBEsol": 1.79, "RPBE": 1.46}, "at_this_coverage": {"r²SCAN": {"J_m2": 0.25, "percent_of_the_clean_work": 8.9}}, "agreement": "The methods agree on the sign. In r²SCAN, PBEsol and RPBE it raises the work of this parting, which isn't the easiest. They span 0.43 eV, or 24% of the largest."}}, "structure": {"about": "The lowest form at the boundary, relaxed in r²SCAN, in Å, from the guest outwards. The boundary is normal to z.", "cell": [[10.727, 0.0, 0.0], [3.576, 7.995, 0.0], [0.0, 0.0, 24.686]], "atoms": "Re 0.00 0.00 0.00; Cu -1.79 1.51 -1.14; Cu -1.79 1.52 1.14; Cu 1.80 1.52 1.14; Cu 1.81 1.52 -1.14; Cu 1.81 -0.89 1.70; Cu -1.81 -0.88 1.71; Cu -1.81 -0.89 -1.71; Cu 1.82 -0.89 -1.71; Cu 0.01 0.67 -2.58; Cu 0.00 0.68 2.58; Cu 0.00 -2.43 1.13; Cu 0.00 -2.43 -1.14; Cu 0.00 3.10 -1.65; Cu 0.00 3.10 1.65; Cu -3.58 -0.03 0.00; Cu 3.58 -0.04 0.00; Cu 0.00 -1.68 3.42; Cu 0.00 -1.68 -3.42; Cu 1.81 3.96 0.00; Cu -1.80 3.97 0.00; Cu -3.59 0.68 2.57; Cu -3.59 0.68 -2.58; Cu 3.59 0.68 2.58; Cu 3.59 0.68 -2.58; Cu -1.79 2.32 3.40; Cu -1.79 2.31 -3.41; Cu 1.79 2.32 3.41; Cu 1.79 2.31 -3.41; Cu -3.58 -2.48 1.13; Cu -3.58 -2.48 -1.14; Cu 3.58 -2.48 1.13; Cu 3.58 -2.48 -1.14; Cu -1.79 -0.09 4.17; Cu 1.79 -0.10 4.17; Cu -1.79 -0.10 -4.17; Cu 1.80 -0.10 -4.18; Cu 1.79 -3.31 2.56; Cu 1.79 -3.31 -2.57; Cu -1.79 -3.32 2.56; Cu -1.79 -3.33 -2.56; Cu -3.58 3.11 -1.68; Cu -3.58 3.11 1.68; Cu 3.58 3.13 1.69; Cu 3.58 3.13 -1.70; Cu 0.00 1.50 4.98; Cu 0.00 1.50 -4.98; Cu -3.58 -1.68 3.41; Cu -3.58 -1.69 -3.41; Cu 3.59 -1.68 3.41; Cu 3.59 -1.69 -3.42; Cu 5.36 1.53 1.13; Cu 5.36 1.53 -1.14; Cu -5.36 -0.88 1.67; Cu -5.36 -0.89 -1.68; Cu 0.00 3.89 4.16; Cu 0.00 3.89 -4.16; Cu -1.79 -2.50 4.97; Cu 1.79 -2.50 4.97; Cu -1.79 -2.50 -4.97; Cu 1.79 -2.50 -4.97; Cu 0.00 -0.89 5.79; Cu 0.00 -0.89 -5.79; Cu -3.58 1.50 4.98; Cu -3.58 1.50 -4.98; Cu 3.58 1.50 4.98; Cu 3.58 1.50 -4.98; Cu 5.36 3.97 0.00; Cu -3.57 3.90 4.16; Cu -3.57 3.90 -4.16; Cu 3.58 3.90 4.16; Cu 3.58 3.90 -4.16; Cu 5.36 2.32 3.41; Cu 5.37 2.32 -3.41; Cu -5.36 -0.10 4.17; Cu -5.36 -0.10 -4.17; Cu -1.78 3.10 5.78; Cu 1.79 3.10 5.78; Cu -1.78 3.10 -5.79; Cu 1.79 3.10 -5.79; Cu -5.36 -3.32 2.56; Cu -5.36 -3.33 -2.57; Cu -1.79 0.71 6.57; Cu 1.79 0.71 6.57; Cu -1.79 0.70 -6.57; Cu 1.79 0.71 -6.57; Cu -3.57 -0.89 5.79; Cu -3.57 -0.89 -5.79; Cu 3.58 -0.89 5.79; Cu 3.58 -0.89 -5.79; Cu 0.00 -3.29 6.56; Cu 0.00 -3.29 -6.56; Cu -5.36 -2.50 4.98; Cu 0.00 2.31 7.38; Cu -5.36 -2.51 -4.98; Cu 0.00 2.31 -7.38; Cu -1.79 -1.69 7.38; Cu 1.79 -1.69 7.37; Cu -1.78 -1.69 -7.38; Cu 1.79 -1.69 -7.38; Cu -3.57 -3.30 6.56; Cu -3.57 -3.30 -6.57; Cu 3.58 -3.30 6.56; Cu 3.58 -3.30 -6.57; Cu 0.00 -0.09 8.19; Cu 0.00 -0.09 -8.19; Cu 5.37 3.11 5.79; Cu 5.37 3.11 -5.79; Cu 5.37 0.70 6.56; Cu 5.37 0.70 -6.57; Cu -3.57 2.31 7.38; Cu -3.57 2.31 -7.38; Cu 3.58 2.31 7.38; Cu 3.58 2.31 -7.38; Cu -3.57 -0.09 8.19; Cu 3.58 -0.09 8.19; Cu -3.57 -0.09 -8.19; Cu 3.58 -0.09 -8.19; Cu -1.78 1.49 8.94; Cu 1.79 1.49 8.94; Cu -1.78 1.49 -8.95; Cu 1.79 1.49 -8.94; Cu -1.78 3.91 8.19; Cu 1.79 3.91 8.19; Cu -1.78 3.91 -8.19; Cu 1.79 3.91 -8.19; Cu -5.36 -1.69 7.38; Cu -5.36 -1.69 -7.38; Cu 0.00 -2.50 8.94; Cu 0.00 -2.50 -8.94; Cu -3.57 -2.50 8.94; Cu -3.57 -2.50 -8.94; Cu 3.58 -2.50 8.94; Cu 3.58 -2.50 -8.94; Cu -1.78 -0.87 9.78; Cu 1.79 -0.86 9.78; Cu -1.78 -0.87 -9.79; Cu 1.79 -0.87 -9.78; Cu 0.00 3.13 9.78; Cu 0.01 3.13 -9.79; Cu 5.37 1.49 8.94; Cu 5.37 1.49 -8.94; Cu 5.37 3.91 8.19; Cu 5.37 3.91 -8.19; Cu 0.01 0.70 10.67; Cu 0.01 0.70 -10.67; Cu -3.57 3.13 9.78; Cu -3.57 3.13 -9.78; Cu 3.58 3.13 9.78; Cu 3.58 3.13 -9.79; Cu -5.36 -0.86 9.78; Cu -5.36 -0.86 -9.79; Cu -3.57 0.70 10.67; Cu 3.58 0.70 10.67; Cu -3.57 0.70 -10.67; Cu 3.58 0.70 -10.67; Cu -1.78 -3.30 10.67; Cu 1.79 -3.30 10.67; Cu -1.78 -3.30 -10.67; Cu 1.79 -3.30 -10.67; Cu 0.00 -1.71 11.21; Cu 0.00 -1.71 -11.21; Cu -1.78 2.29 11.21; Cu 1.79 2.29 11.21; Cu -1.78 2.29 -11.21; Cu 1.79 2.29 -11.21; Cu -3.57 -1.71 11.21; Cu -3.57 -1.71 -11.21; Cu 3.58 -1.71 11.21; Cu 3.58 -1.71 -11.21; Cu -5.36 -3.30 10.67; Cu -5.36 -3.30 -10.67; Cu -1.78 -0.17 12.34; Cu 1.79 -0.17 12.34; Cu 5.37 2.29 11.21; Cu 5.37 2.29 -11.21; Cu 0.01 3.83 12.34; Cu -3.57 3.83 12.34; Cu 3.58 3.83 12.34; Cu -5.36 -0.17 12.34"}, "run_times": ["relaxations with the learned potential PET-MAD, which propose the guest's sites, 3 runs (108 to 180 atoms): 157 to 238 s each on 16 vCPUs (AMD EPYC, Intel Xeon).", "r²SCAN relaxation, 5 runs (108 to 180 atoms): 95 to 295 s each on 8 vCPUs (AMD EPYC).", "r²SCAN single point, with a search for lower electronic states, in the DFT code, 2 runs (108 atoms): 354 to 816 s each on 16 vCPUs (AMD EPYC, Intel Xeon).", "PBEsol stresses of the perfect crystal, for its lattice, in the DFT code (1 atoms): 4 s on 16 vCPUs (AMD EPYC).", "PBEsol single point, with a search for lower electronic states, in the DFT code, 2 runs (108 atoms): 319 to 812 s each on 8 vCPUs (AMD EPYC, Intel Xeon).", "RPBE stresses of the perfect crystal, for its lattice, in the DFT code (1 atoms): 5 s on 16 vCPUs (AMD EPYC).", "RPBE single point, with a search for lower electronic states, in the DFT code, 2 runs (108 atoms): 466 to 928 s each on 8 vCPUs (AMD EPYC, Intel Xeon).", "r²SCAN relaxation, 6 runs (180 to 181 atoms): 512 to 1,165 s each on 16 vCPUs (AMD EPYC, AMD EPYC 9755, Intel Xeon).", "r²SCAN relaxation, 7 runs (180 atoms): 13 to 30 s each on one H100.", "r²SCAN single point, with a search for lower electronic states, in the DFT code (180 atoms): 73 s on one H200.", "r²SCAN single point, with a search for lower electronic states, in the DFT code, 9 runs (180 to 181 atoms): 46 to 146 s each on one H100.", "PBEsol single point, with a search for lower electronic states, in the DFT code, 3 runs (180 atoms): 35 to 42 s each on one H100.", "PBEsol single point, with a search for lower electronic states, in the DFT code (180 atoms): 28 s on one H200.", "RPBE single point, with a search for lower electronic states, in the DFT code, 4 runs (180 atoms): 31 to 50 s each on one H100.", "r²SCAN relaxation (180 atoms): 21 s on one H200.", "PBEsol single point, with a search for lower electronic states, in the DFT code (180 atoms): 823 s on 16 vCPUs (AMD EPYC).", "RPBE single point, with a search for lower electronic states, in the DFT code (180 atoms): 585 s on 16 vCPUs (AMD EPYC)."]}